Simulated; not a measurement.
{"material": "R-3m MgAl₂Se₄(0001) on Pmc2₁ AlInN₂(110) [wurtzite (10-10)]", "family": "junctions of semiconductors and insulators", "design": {"substrate": "AlInN2", "film": "MgAl2Se4", "fit": 1}, "method": "One abrupt interface between two stoichiometric slabs in vacuum, at 0 K, with the film strained to the substrate. Indices are on the axes of each space group's standard setting. Each crystal was relaxed beforehand in r²SCAN+rVV10 in VASP. The learned potential PET-MAD ranked its faces and endings, and with D3 chose the arrangement, and but for magnetic metals and some other magnets set the film's thinning and inner displacements and each slab's far face, which DFT holds as they are. r²SCAN+rVV10 in our DFT code (PAW, 480 eV, dipole correction) relaxed up to 6 Å on each side of the interface, and the same atoms of each slab alone, for up to three pairs of endings. The values are those of the pair with the highest work of separation less the cost of its two cuts, which is the potential's less what the bare slabs gain in DFT. Band edges are those of the unstrained bulk crystals in HSE06, plus any spin–orbit shift from r²SCAN in VASP, lined up by the atoms' potentials in each slab's middle, and followed to the interface along any field there.", "check_against_measurements": {"summary": "The valence offsets were compared with published measurements on 103 pairs, whatever face was measured, and the conduction offsets on 40, many of them derived from measured gaps. They were 0.91 and 0.93 eV off (root mean square). Half of the valence offsets were within 0.38 eV, but 19 missed by over 1 eV, and the worst by 3.9 eV. Sorted afterwards, those with a face that is said to be made neutral by a partly filled plane, or with a warning of a field, did no better than predicting no change, and those with a gap of over 6 eV were about 1.2 eV off. The work and the dipole are unchecked. About a fifth of the library was added after this comparison: most of its magnets, ordered alloys and semimetals, every crystal of over 24 atoms, and those with Pr, Nd or a noble gas.", "properties": {"valence offset": {"bar": "missed, with a mean error in a change of 0.92 eV, against a bar of 0.35 and 1.76 for predicting no change", "least_change_taken_as_resolved": "0.95 eV"}, "conduction offset": {"bar": "missed, with a mean error in a change of 0.70 eV, against a bar of 0.35 and 1.42 for predicting no change", "least_change_taken_as_resolved": "0.95 eV"}}}, "known_limit": "Our DFT code often warns that a k-mesh, which is shifted off Γ, lacks the crystal's symmetry. For 107 bulk crystals with that warning, the HSE06 gaps were within 0.1 eV of VASP's. Its effect on the slabs is untested.", "warnings": ["AlInN₂ is a small ordered cell, which stands for a crystal whose mixed atoms are usually disordered. Its gap and band edges may differ from a random one's by a few tenths of an eV.", "Nothing tests how far the two crystals would react in time, or whether this interface could be grown. Other faces, endings or oxygen contents can give very different values."], "substrate": {"formula": "AlInN2", "space_group": "Pmc2_1", "lattice_lengths_A": [3.288, 5.762, 5.368], "face": "(110)", "cells_in_the_ending": 1, "outer_planes_before_relaxing": "AlInN₂, AlInN₂ at 1.0 Å, AlInN₂ at 2.9 Å", "on_the_relaxed_bare_face": "each element's outermost atom lies at a depth of 0.0 Å for N, 0.0 Å for In and 0.3 Å for Al", "hse06_gap_eV": 2.51, "r2scan_rvv10_gap_without_spin_orbit_coupling_eV": 1.75, "spin_orbit_coupling_included": true, "bare_ionisation_energy_eV": 6.1, "bare_electron_affinity_eV": 3.59}, "film": {"formula": "MgAl2Se4", "space_group": "R-3m", "lattice_lengths_A": [3.874, 3.874, 38.571], "face": "(0001)", "cells_in_the_ending": 1, "outer_planes_before_relaxing": "Se, Al at 1.1 Å", "on_the_relaxed_bare_face": "each element's outermost atom lies at a depth of 0.0 Å for Se, 1.0 Å for Al and 4.7 Å for Mg", "note": "The lattice lengths are the unstrained crystal's, and the bare levels the strained film's.", "hse06_gap_eV": 1.96, "r2scan_rvv10_gap_without_spin_orbit_coupling_eV": 1.75, "spin_orbit_coupling_included": true, "bare_ionisation_energy_eV": 5.45, "bare_electron_affinity_eV": 3.49}, "fit": "8 cells of MgAl₂Se₄(0001) on 3 of AlInN₂(110), with [10-10] along [1-10], in 106.8 Å² and 280 atoms; the film is strained by +3.9% and −1.1% in the plane and −0.5% along its normal", "values": {"valence_offset_eV": 0.31, "conduction_offset_eV": -0.25, "work_of_separation_J_per_m2": 0.37, "shortest_distance_across_A": 3.23, "interface_dipole_eV": -0.35, "alignment": "straddling (type I), with the lower conduction edge in MgAl₂Se₄ and the higher valence edge in MgAl₂Se₄"}, "standard_errors": {}, "definitions": {"valence_offset_eV": "The film's valence edge less the substrate's.", "conduction_offset_eV": "The film's conduction edge less the substrate's.", "work_of_separation_J_per_m2": "The energy to part the interface into two relaxed slabs, with the film still strained.", "shortest_distance_across_A": "The shortest distance between an atom of the substrate and one of the film.", "interface_dipole_eV": "How far joining raises the film's levels against the substrate's, from where a common vacuum level puts them."}, "search": ["the learned potential PET-MAD, with D3's dispersion, relaxed 32 placings, and has a work of separation of 0.36 J/m² for this one", "AlInN₂ ends, before relaxing and in one cell of its face, in AlInN₂, AlInN₂ at 1.0 Å, AlInN₂ at 2.9 Å", "MgAl₂Se₄ ends, before relaxing and in one cell of its face, in Se, Al at 1.1 Å", "AlInN₂'s indices are on its ordered cell's axes, and its (110) is the (10-10) face of its parent wurtzite"], "other_endings": [], "bonding": "shortest distance across 3.23 Å (Se–In, the film's atom first); contacts within 1.17 times their covalent radii and 0.7 Å of both atoms' shortest: none", "structure": {"cell_A": [[0.0, 6.634, 0.0], [-16.105, 0.0, 0.0], [0.0, 0.0, 57.6]], "symbols": "N In Al N N Al In N N In Al N N Al In N N In Al N N Al In N N In Al N N Al In N N In Al N N Al In N N In Al N N Al In N N In Al N N Al In N N In Al N N Al In N N In Al N N Al In N N In Al N N Al In N N In Al N N Al In N N In Al N N Al In N N In Al N N Al In N N In Al N N Al In N N In Al N N Al In N N In Al N N Al In N N In Al N N Al In N N In Al N N Al In N N In Al N N Al In N N In Al N N Al In N N In Al N N Al In N Se Al Se Mg Se Al Se Se Al Se Mg Se Al Se Se Al Se Mg Se Al Se Se Al Se Mg Se Al Se Se Al Se Mg Se Al Se Se Al Se Mg Se Al Se Se Al Se Mg Se Al Se Se Al Se Mg Se Al Se Se Al Se Mg Se Al Se Se Al Se Mg Se Al Se Se Al Se Mg Se Al Se Se Al Se Mg Se Al Se Se Al Se Mg Se Al Se Se Al Se Mg Se Al Se Se Al Se Mg Se Al Se Se Al Se Mg Se Al Se", "substrate_atoms": 168, "positions_from_the_learned_potential_A": [[-5.91, 4.43, 7.27], [-7.95, 4.37, 7.29], [-7.94, 0.99, 7.56], [-6.21, 0.83, 7.25], [-8.89, 6.12, 7.99], [-10.78, 6.02, 8.06], [-10.78, 2.57, 8.05], [-8.62, 2.56, 8.23], [-5.87, 6.08, 9.99], [-8.05, 5.98, 10.05], [-8.04, 2.61, 10.1], [-6.17, 2.47, 10.11], [-8.85, 1.12, 10.89], [-10.74, 1.01, 10.97], [-10.76, 4.24, 10.99], [-8.57, 4.17, 11.06], [-5.87, 1.07, 12.82], [-8.05, 1.0, 12.86], [-8.04, 4.24, 12.91], [-6.16, 4.1, 12.98], [-8.85, 2.76, 13.75], [-10.73, 2.63, 13.82], [-10.73, 5.87, 13.87], [-8.55, 5.8, 13.91], [-5.87, 2.69, 15.68], [-8.05, 2.63, 15.72], [-8.04, 5.87, 15.76], [-6.16, 5.73, 15.84], [-8.85, 4.39, 16.6], [-10.73, 4.26, 16.68], [-10.73, 0.86, 16.72], [-8.55, 0.8, 16.76], [-5.87, 4.32, 18.53], [-8.05, 4.26, 18.57], [-8.04, 0.86, 18.62], [-6.16, 0.73, 18.69], [-8.85, 6.02, 19.46], [-10.73, 5.89, 19.53], [-10.73, 2.49, 19.58], [-8.55, 2.43, 19.62], [-5.89, 5.95, 21.38], [-8.07, 5.89, 21.45], [-8.05, 2.48, 21.47], [-6.16, 2.37, 21.56], [-8.85, 1.02, 22.32], [-10.72, 0.87, 22.34], [-10.73, 4.15, 22.39], [-8.55, 4.04, 22.44], [-5.93, 0.92, 24.2], [-8.1, 0.92, 24.37], [-8.1, 4.11, 24.36], [-6.2, 4.01, 24.46], [-8.9, 2.67, 25.18], [-10.63, 2.5, 24.87], [-10.67, 5.77, 25.2], [-8.62, 5.7, 25.14], [-0.54, 4.43, 7.27], [-2.58, 4.37, 7.29], [-2.57, 0.99, 7.56], [-0.84, 0.83, 7.25], [-3.52, 6.12, 7.99], [-5.41, 6.02, 8.06], [-5.41, 2.57, 8.05], [-3.25, 2.56, 8.23], [-0.5, 6.08, 9.99], [-2.68, 5.98, 10.05], [-2.67, 2.61, 10.1], [-0.8, 2.47, 10.11], [-3.48, 1.12, 10.89], [-5.37, 1.01, 10.97], [-5.39, 4.24, 10.99], [-3.21, 4.17, 11.06], [-0.5, 1.07, 12.82], [-2.68, 1.0, 12.86], [-2.67, 4.24, 12.91], [-0.8, 4.1, 12.98], [-3.48, 2.76, 13.75], [-5.36, 2.63, 13.82], [-5.36, 5.87, 13.87], [-3.18, 5.8, 13.91], [-0.5, 2.69, 15.68], [-2.68, 2.63, 15.72], [-2.67, 5.87, 15.76], [-0.8, 5.73, 15.84], [-3.48, 4.39, 16.6], [-5.36, 4.26, 16.68], [-5.36, 0.86, 16.72], [-3.18, 0.8, 16.76], [-0.5, 4.32, 18.53], [-2.68, 4.26, 18.57], [-2.67, 0.86, 18.62], [-0.8, 0.73, 18.69], [-3.48, 6.02, 19.46], [-5.36, 5.89, 19.53], [-5.36, 2.49, 19.58], [-3.18, 2.43, 19.62], [-0.52, 5.95, 21.38], [-2.71, 5.88, 21.45], [-2.68, 2.48, 21.47], [-0.8, 2.36, 21.56], [-3.48, 1.02, 22.32], [-5.35, 0.87, 22.34], [-5.37, 4.15, 22.4], [-3.19, 4.04, 22.44], [-0.56, 0.91, 24.22], [-2.72, 0.92, 24.38], [-2.73, 4.1, 24.35], [-0.84, 4.0, 24.42], [-3.54, 2.66, 25.18], [-5.27, 2.5, 24.87], [-5.27, 5.77, 25.2], [-3.22, 5.69, 25.16], [-11.28, 4.43, 7.27], [-13.32, 4.37, 7.29], [-13.31, 0.99, 7.56], [-11.58, 0.83, 7.25], [-14.25, 6.12, 7.99], [-0.04, 6.02, 8.06], [-0.04, 2.57, 8.05], [-13.98, 2.56, 8.23], [-11.24, 6.08, 9.99], [-13.41, 5.98, 10.05], [-13.4, 2.61, 10.1], [-11.54, 2.47, 10.11], [-14.22, 1.12, 10.89], [-0.0, 1.01, 10.97], [-0.02, 4.24, 10.99], [-13.94, 4.17, 11.06], [-11.24, 1.07, 12.82], [-13.42, 1.0, 12.86], [-13.41, 4.24, 12.91], [-11.53, 4.1, 12.98], [-14.22, 2.76, 13.75], [-16.09, 2.63, 13.82], [-16.1, 5.87, 13.87], [-13.92, 5.8, 13.91], [-11.24, 2.69, 15.68], [-13.42, 2.63, 15.72], [-13.41, 5.87, 15.76], [-11.53, 5.73, 15.84], [-14.22, 4.39, 16.6], [-16.09, 4.26, 16.68], [-16.1, 0.86, 16.72], [-13.92, 0.8, 16.76], [-11.24, 4.32, 18.53], [-13.42, 4.26, 18.57], [-13.41, 0.86, 18.62], [-11.53, 0.73, 18.69], [-14.22, 6.02, 19.46], [-16.09, 5.89, 19.53], [-16.1, 2.49, 19.58], [-13.92, 2.43, 19.62], [-11.26, 5.95, 21.38], [-13.44, 5.89, 21.45], [-13.42, 2.48, 21.47], [-11.53, 2.37, 21.56], [-14.22, 1.02, 22.32], [-16.09, 0.86, 22.35], [-16.1, 4.15, 22.39], [-13.92, 4.05, 22.44], [-11.31, 0.93, 24.21], [-13.48, 0.92, 24.38], [-13.46, 4.11, 24.36], [-11.57, 4.01, 24.44], [-14.27, 2.68, 25.17], [-16.0, 2.5, 24.85], [-16.03, 5.73, 25.21], [-13.97, 5.69, 25.16], [-6.23, 2.95, 50.35], [-4.21, 1.87, 49.31], [-4.21, 2.01, 47.03], [-6.23, 3.08, 45.61], [-6.23, 0.83, 44.19], [-4.21, 4.21, 41.9], [-6.23, 3.13, 40.87], [-6.23, 0.82, 37.56], [-6.23, 3.06, 36.53], [-6.23, 3.12, 34.24], [-4.21, 4.19, 32.82], [-4.21, 1.94, 31.38], [-4.2, 2.09, 29.09], [-4.26, 4.34, 28.13], [-10.25, 2.95, 50.35], [-8.24, 1.87, 49.31], [-8.24, 2.01, 47.03], [-10.25, 3.08, 45.61], [-10.25, 0.83, 44.19], [-8.24, 4.21, 41.9], [-10.25, 3.13, 40.87], [-10.25, 0.82, 37.56], [-10.25, 3.06, 36.53], [-10.25, 3.12, 34.24], [-8.24, 4.19, 32.82], [-8.24, 1.93, 31.36], [-8.24, 2.09, 29.07], [-8.22, 4.32, 28.09], [-8.24, 6.26, 50.35], [-6.23, 5.18, 49.31], [-6.23, 5.33, 47.03], [-8.24, 6.4, 45.61], [-8.24, 4.15, 44.19], [-6.23, 0.89, 41.9], [-8.24, 6.45, 40.87], [-8.24, 4.14, 37.56], [-8.24, 6.37, 36.53], [-8.24, 6.44, 34.24], [-6.23, 0.87, 32.82], [-6.23, 5.27, 31.44], [-6.26, 5.38, 29.17], [-6.21, 0.97, 28.06], [-14.28, 2.95, 50.35], [-12.27, 1.87, 49.31], [-12.27, 2.01, 47.03], [-14.28, 3.08, 45.61], [-14.28, 0.83, 44.19], [-12.27, 4.21, 41.9], [-14.28, 3.13, 40.87], [-14.28, 0.82, 37.56], [-14.28, 3.06, 36.53], [-14.28, 3.12, 34.24], [-12.27, 4.19, 32.82], [-12.26, 1.94, 31.4], [-12.28, 2.09, 29.12], [-12.23, 4.33, 28.09], [-12.27, 6.26, 50.35], [-10.25, 5.18, 49.31], [-10.25, 5.33, 47.03], [-12.27, 6.4, 45.61], [-12.27, 4.15, 44.19], [-10.25, 0.89, 41.9], [-12.27, 6.45, 40.87], [-12.27, 4.14, 37.56], [-12.27, 6.37, 36.53], [-12.27, 6.44, 34.24], [-10.25, 0.87, 32.82], [-10.25, 5.26, 31.42], [-10.23, 5.36, 29.15], [-10.28, 0.97, 28.09], [-2.2, 2.95, 50.35], [-0.19, 1.87, 49.31], [-0.19, 2.01, 47.03], [-2.2, 3.08, 45.61], [-2.2, 0.83, 44.19], [-0.19, 4.21, 41.9], [-2.2, 3.13, 40.87], [-2.2, 0.82, 37.56], [-2.2, 3.06, 36.53], [-2.2, 3.12, 34.24], [-0.19, 4.19, 32.82], [-0.19, 1.95, 31.4], [-0.18, 2.08, 29.12], [-0.19, 4.36, 28.11], [-0.19, 6.26, 50.35], [-14.28, 5.18, 49.31], [-14.28, 5.33, 47.03], [-0.19, 6.4, 45.61], [-0.19, 4.15, 44.19], [-14.28, 0.89, 41.9], [-0.19, 6.45, 40.87], [-0.19, 4.14, 37.56], [-0.19, 6.37, 36.53], [-0.19, 6.44, 34.24], [-14.28, 0.87, 32.82], [-14.27, 5.25, 31.39], [-14.25, 5.43, 29.11], [-14.28, 1.02, 28.09], [-4.21, 6.26, 50.35], [-2.2, 5.18, 49.31], [-2.2, 5.33, 47.03], [-4.21, 6.4, 45.61], [-4.21, 4.15, 44.19], [-2.2, 0.89, 41.9], [-4.21, 6.45, 40.87], [-4.21, 4.14, 37.56], [-4.21, 6.37, 36.53], [-4.21, 6.44, 34.24], [-2.2, 0.87, 32.82], [-2.2, 5.26, 31.39], [-2.23, 5.44, 29.11], [-2.17, 1.03, 28.06]], "relaxed_positions_A": [[-5.91, 4.43, 7.27], [-7.95, 4.37, 7.29], [-7.94, 0.99, 7.56], [-6.21, 0.83, 7.25], [-8.89, 6.12, 7.99], [-10.78, 6.02, 8.06], [-10.78, 2.57, 8.05], [-8.62, 2.56, 8.23], [-5.87, 6.08, 9.99], [-8.05, 5.98, 10.05], [-8.04, 2.61, 10.1], [-6.17, 2.47, 10.11], [-8.85, 1.12, 10.89], [-10.74, 1.01, 10.97], [-10.76, 4.24, 10.99], [-8.57, 4.17, 11.06], [-5.87, 1.07, 12.82], [-8.05, 1.0, 12.86], [-8.04, 4.24, 12.91], [-6.16, 4.1, 12.98], [-8.85, 2.76, 13.75], [-10.73, 2.63, 13.82], [-10.73, 5.87, 13.87], [-8.55, 5.8, 13.91], [-5.87, 2.69, 15.68], [-8.05, 2.63, 15.72], [-8.04, 5.87, 15.76], [-6.16, 5.73, 15.84], [-8.85, 4.39, 16.6], [-10.73, 4.26, 16.68], [-10.73, 0.86, 16.72], [-8.55, 0.8, 16.76], [-5.87, 4.32, 18.53], [-8.05, 4.26, 18.57], [-8.04, 0.86, 18.62], [-6.16, 0.73, 18.69], [-8.85, 6.02, 19.46], [-10.73, 5.89, 19.53], [-10.73, 2.49, 19.58], [-8.55, 2.43, 19.62], [-5.89, 5.95, 21.38], [-8.07, 5.9, 21.46], [-8.06, 2.49, 21.48], [-6.17, 2.37, 21.56], [-8.86, 1.03, 22.33], [-10.73, 0.88, 22.35], [-10.73, 4.15, 22.4], [-8.55, 4.05, 22.45], [-5.92, 0.92, 24.2], [-8.09, 0.93, 24.39], [-8.1, 4.12, 24.37], [-6.2, 4.02, 24.47], [-8.9, 2.68, 25.21], [-10.63, 2.51, 24.88], [-10.66, 5.78, 25.18], [-8.61, 5.7, 25.16], [-0.54, 4.43, 7.27], [-2.58, 4.37, 7.29], [-2.57, 0.99, 7.56], [-0.84, 0.83, 7.25], [-3.52, 6.12, 7.99], [-5.41, 6.02, 8.06], [-5.41, 2.57, 8.05], [-3.25, 2.56, 8.23], [-0.5, 6.08, 9.99], [-2.68, 5.98, 10.05], [-2.67, 2.61, 10.1], [-0.8, 2.47, 10.11], [-3.48, 1.12, 10.89], [-5.37, 1.01, 10.97], [-5.39, 4.24, 10.99], [-3.21, 4.17, 11.06], [-0.5, 1.07, 12.82], [-2.68, 1.0, 12.86], [-2.67, 4.24, 12.91], [-0.8, 4.1, 12.98], [-3.48, 2.76, 13.75], [-5.36, 2.63, 13.82], [-5.36, 5.87, 13.87], [-3.18, 5.8, 13.91], [-0.5, 2.69, 15.68], [-2.68, 2.63, 15.72], [-2.67, 5.87, 15.76], [-0.8, 5.73, 15.84], [-3.48, 4.39, 16.6], [-5.36, 4.26, 16.68], [-5.36, 0.86, 16.72], [-3.18, 0.8, 16.76], [-0.5, 4.32, 18.53], [-2.68, 4.26, 18.57], [-2.67, 0.86, 18.62], [-0.8, 0.73, 18.69], [-3.48, 6.02, 19.46], [-5.36, 5.89, 19.53], [-5.36, 2.49, 19.58], [-3.18, 2.43, 19.62], [-0.52, 5.95, 21.38], [-2.71, 5.89, 21.46], [-2.69, 2.48, 21.48], [-0.8, 2.36, 21.56], [-3.49, 1.02, 22.33], [-5.35, 0.87, 22.34], [-5.37, 4.15, 22.4], [-3.2, 4.04, 22.45], [-0.55, 0.91, 24.22], [-2.71, 0.93, 24.38], [-2.73, 4.11, 24.37], [-0.84, 4.0, 24.42], [-3.53, 2.67, 25.21], [-5.26, 2.5, 24.89], [-5.26, 5.77, 25.19], [-3.21, 5.7, 25.17], [-11.28, 4.43, 7.27], [-13.32, 4.37, 7.29], [-13.31, 0.99, 7.56], [-11.58, 0.83, 7.25], [-14.25, 6.12, 7.99], [-0.04, 6.02, 8.06], [-0.04, 2.57, 8.05], [-13.98, 2.56, 8.23], [-11.24, 6.08, 9.99], [-13.41, 5.98, 10.05], [-13.4, 2.61, 10.1], [-11.54, 2.47, 10.11], [-14.22, 1.12, 10.89], [-0.0, 1.01, 10.97], [-0.02, 4.24, 10.99], [-13.94, 4.17, 11.06], [-11.24, 1.07, 12.82], [-13.42, 1.0, 12.86], [-13.41, 4.24, 12.91], [-11.53, 4.1, 12.98], [-14.22, 2.76, 13.75], [-16.09, 2.63, 13.82], [-16.1, 5.87, 13.87], [-13.92, 5.8, 13.91], [-11.24, 2.69, 15.68], [-13.42, 2.63, 15.72], [-13.41, 5.87, 15.76], [-11.53, 5.73, 15.84], [-14.22, 4.39, 16.6], [-16.09, 4.26, 16.68], [-16.1, 0.86, 16.72], [-13.92, 0.8, 16.76], [-11.24, 4.32, 18.53], [-13.42, 4.26, 18.57], [-13.41, 0.86, 18.62], [-11.53, 0.73, 18.69], [-14.22, 6.02, 19.46], [-16.09, 5.89, 19.53], [-16.1, 2.49, 19.58], [-13.92, 2.43, 19.62], [-11.25, 5.96, 21.38], [-13.44, 5.9, 21.46], [-13.42, 2.49, 21.48], [-11.54, 2.37, 21.56], [-14.23, 1.03, 22.33], [-16.09, 0.87, 22.35], [-16.1, 4.15, 22.39], [-13.92, 4.05, 22.45], [-11.3, 0.93, 24.21], [-13.47, 0.93, 24.39], [-13.46, 4.12, 24.37], [-11.57, 4.01, 24.44], [-14.27, 2.69, 25.2], [-15.99, 2.51, 24.87], [-16.02, 5.73, 25.2], [-13.96, 5.69, 25.18], [-6.23, 2.95, 50.35], [-4.21, 1.87, 49.32], [-4.21, 2.01, 47.03], [-6.23, 3.08, 45.62], [-6.23, 0.83, 44.2], [-4.21, 4.21, 41.91], [-6.23, 3.13, 40.88], [-6.23, 0.82, 37.56], [-6.23, 3.06, 36.53], [-6.23, 3.12, 34.24], [-4.21, 4.19, 32.83], [-4.21, 1.93, 31.38], [-4.2, 2.09, 29.09], [-4.26, 4.34, 28.13], [-10.25, 2.95, 50.35], [-8.24, 1.87, 49.32], [-8.24, 2.01, 47.03], [-10.25, 3.08, 45.62], [-10.25, 0.83, 44.2], [-8.24, 4.21, 41.91], [-10.25, 3.13, 40.88], [-10.25, 0.82, 37.56], [-10.25, 3.06, 36.53], [-10.25, 3.12, 34.24], [-8.24, 4.19, 32.83], [-8.24, 1.92, 31.37], [-8.25, 2.09, 29.08], [-8.22, 4.32, 28.09], [-8.24, 6.26, 50.35], [-6.23, 5.18, 49.32], [-6.22, 5.33, 47.03], [-8.24, 6.4, 45.62], [-8.24, 4.15, 44.2], [-6.23, 0.89, 41.91], [-8.24, 6.45, 40.88], [-8.24, 4.13, 37.56], [-8.24, 6.37, 36.53], [-8.24, 6.44, 34.24], [-6.23, 0.87, 32.83], [-6.23, 5.26, 31.45], [-6.26, 5.37, 29.18], [-6.21, 0.97, 28.07], [-14.28, 2.95, 50.35], [-12.27, 1.87, 49.32], [-12.26, 2.01, 47.03], [-14.28, 3.08, 45.62], [-14.28, 0.83, 44.2], [-12.27, 4.21, 41.91], [-14.28, 3.13, 40.88], [-14.28, 0.82, 37.56], [-14.28, 3.06, 36.53], [-14.28, 3.12, 34.24], [-12.27, 4.19, 32.83], [-12.26, 1.94, 31.41], [-12.28, 2.08, 29.13], [-12.23, 4.31, 28.09], [-12.27, 6.26, 50.35], [-10.25, 5.18, 49.32], [-10.25, 5.33, 47.03], [-12.27, 6.4, 45.62], [-12.27, 4.15, 44.2], [-10.25, 0.89, 41.91], [-12.27, 6.45, 40.88], [-12.27, 4.13, 37.56], [-12.27, 6.37, 36.53], [-12.26, 6.44, 34.24], [-10.25, 0.87, 32.83], [-10.25, 5.25, 31.43], [-10.23, 5.36, 29.15], [-10.29, 0.96, 28.1], [-2.2, 2.95, 50.35], [-0.19, 1.87, 49.32], [-0.19, 2.01, 47.03], [-2.2, 3.08, 45.62], [-2.2, 0.83, 44.2], [-0.19, 4.21, 41.91], [-2.2, 3.13, 40.88], [-2.2, 0.82, 37.56], [-2.2, 3.06, 36.53], [-2.2, 3.12, 34.24], [-0.19, 4.19, 32.83], [-0.19, 1.95, 31.42], [-0.18, 2.07, 29.14], [-0.2, 4.34, 28.11], [-0.19, 6.26, 50.35], [-14.28, 5.18, 49.32], [-14.28, 5.33, 47.03], [-0.19, 6.4, 45.62], [-0.19, 4.15, 44.2], [-14.28, 0.89, 41.91], [-0.19, 6.45, 40.88], [-0.19, 4.13, 37.56], [-0.19, 6.37, 36.53], [-0.19, 6.44, 34.24], [-14.28, 0.87, 32.83], [-14.27, 5.25, 31.39], [-14.25, 5.42, 29.11], [-14.29, 1.01, 28.1], [-4.21, 6.26, 50.35], [-2.2, 5.18, 49.32], [-2.2, 5.33, 47.03], [-4.21, 6.4, 45.62], [-4.21, 4.15, 44.2], [-2.2, 0.89, 41.91], [-4.21, 6.45, 40.88], [-4.21, 4.13, 37.56], [-4.21, 6.37, 36.53], [-4.21, 6.44, 34.24], [-2.2, 0.87, 32.83], [-2.2, 5.26, 31.4], [-2.23, 5.43, 29.11], [-2.17, 1.02, 28.07]], "largest_force_eV_per_A": 0.023}, "run_times": ["structure search with the learned potential PET-MAD and D3 (280 atoms): 593 s on 16 vCPUs (AMD EPYC).", "r²SCAN+rVV10 potentials and edges of a bulk crystal in our DFT code, 2 runs (7 to 8 atoms): 5 to 10 s each on 16 vCPUs (AMD EPYC).", "HSE06 band edges of a bulk crystal in our DFT code, 2 runs (7 to 8 atoms): 9 to 10 s each on 16 vCPUs (AMD EPYC).", "r²SCAN+rVV10 relaxation of a slab in our DFT code, 3 runs (112 to 280 atoms): 130 to 1,728 s each on 16 vCPUs (Intel Xeon).", "r²SCAN+rVV10 single point of a slab in our DFT code, 3 runs (112 to 280 atoms): 92 to 1,584 s each on 16 vCPUs (Intel Xeon)."]}